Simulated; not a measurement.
{"solid": "NiH", "about": "A crystal that was tested as a rival to conductors in their atomic layer deposition. It may be unstable, or no solid at these temperatures. It was relaxed from a database's structure, with no shaking. No other forms were searched, so this needn't be the lowest or the usual one.", "method": "Plane-wave PAW DFT, with no Hubbard U or spin–orbit coupling. rev-vdW-DF2 made the structures, and the other functionals are single points on those. Each energy had a search for lower electronic states, and is extrapolated to no smearing. optB88-vdW is close kin to rev-vdW-DF2, so their agreement shows little, and RPBE has no dispersion, which leaves layered and molecular crystals strained or unbound. Every functional's thermal terms come from rev-vdW-DF2's harmonic phonons (by phonopy), at a fixed volume, with no electronic, magnetic or configurational entropy. Melting, sublimation and other changes of phase are ignored.", "lab_check": "This sort of solid hasn't been checked against measurements here.", "formation_in_eV_an_atom": {"from": "solid Ni and H₂ as an ideal gas at 1 bar", "static_energy": {"rev-vdW-DF2": -0.025, "r²SCAN+rVV10": -0.025, "optB88-vdW": 0.01, "RPBE": 0.045}, "agreement_on_that": "The methods do not agree on the sign, and range over 0.07 eV an atom, about a mean that is near zero.", "enthalpy_at_298_K": {"rev-vdW-DF2": -0.049, "r²SCAN+rVV10": -0.048, "optB88-vdW": -0.014, "RPBE": 0.022}, "free_energy_at_200_°C": {"rev-vdW-DF2": 0.09, "r²SCAN+rVV10": 0.091, "optB88-vdW": 0.125, "RPBE": 0.161}, "free_energy_at_300_°C": {"rev-vdW-DF2": 0.119, "r²SCAN+rVV10": 0.12, "optB88-vdW": 0.154, "RPBE": 0.19}, "free_energy_at_400_°C": {"rev-vdW-DF2": 0.148, "r²SCAN+rVV10": 0.148, "optB88-vdW": 0.182, "RPBE": 0.218}}, "in_rev-vdW-DF2": {"space_group": "Fm-3m (225)", "volume_in_Å³_an_atom": 6.37, "shortest_distances_in_Å": {"H–H": 2.621, "H–Ni": 1.854, "Ni–Ni": 2.621}, "structure": {"cell": {"a_Å": 2.621, "b_Å": 2.621, "c_Å": 2.621, "alpha": 60.0, "beta": 60.0, "gamma": 60.0}, "fractional_positions": "Ni 0.0000 0.0000 0.0000; H 0.5000 0.5000 0.5000"}, "phonons": {"atoms_in_the_supercell": 72, "highest_in_cm⁻¹_with_no_LO–TO_splitting": 876, "zero_point_energy_in_eV_an_atom": 0.077, "entropy_at_298_K_in_J/K_a_mole_of_formula_units": 35.9}}, "run_times": ["rev-vdW-DF2 relaxation of a crystal (2 atoms): 5 s on 16 vCPUs (AMD EPYC).", "rev-vdW-DF2 single point, with a search for lower electronic states (2 atoms): 10 s on 16 vCPUs (AMD EPYC).", "r²SCAN+rVV10 single point, with a search for lower electronic states (2 atoms): 9 s on 16 vCPUs (AMD EPYC).", "optB88-vdW single point, with a search for lower electronic states (2 atoms): 6 s on 16 vCPUs (AMD EPYC).", "RPBE single point, with a search for lower electronic states (2 atoms): 5 s on 16 vCPUs (AMD EPYC).", "rev-vdW-DF2 forces for phonopy's finite displacements, in the DFT code (72 atoms): 35 s on 16 vCPUs (AMD EPYC)."]}